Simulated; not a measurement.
{"series": "Thermal ALD on Al₃Ti(110) with Al(C2H5)3", "what_changes": "the metal's precursor", "about": "These values are gathered from the members' own records, and the series may have further members that aren't given here. A pair of members is compared in the methods that have both. The methods disagree on it if two put it in opposite orders, each by more than any stated margin, and it's otherwise too close to tell if one is within that margin. Signs are counted likewise. A percentage is null where the mean size is within the margin. Agreement between methods doesn't show that they're right.", "quantities": [{"quantity": "the lowest temperature at which the precursor by itself goes on depositing its metal, or a carbide, nitride, oxide or phosphide of it, in K", "methods_and_checks": ["Our own mean-field simulations of thermal ALD on one face of the film, every 25 °C from 50 to 650 °C, with rate constants from plane-wave DFT: rev-vdW-DF2's structures and vibrations, and each functional's single points. Doses are 10 Pa of the precursor for 2 s and 100 Pa of each co-reactant for 10 s. optB88-vdW is close kin to rev-vdW-DF2, and RPBE has no dispersion, which can give a molecule a false barrier to landing. The model has only the film's own surface and buries free carbon only where a quantity says so, so it can miss the decomposition that ends a real window. It assumes that by-products never return, so that an uphill cycle can run, that a dose of Si or B limits itself, and that just one layer of a compound film can react in a cycle, and mixes freely. It also assumes that H and a co-reactant's own species don't crowd the precursor's, though in DFT's layers they do. Many windows rest on that, so a note gives rev-vdW-DF2's value with shared crowding where it differs. Each cycle has its own list of steps, whose choice can change a carbon-bearing precursor's growth hundreds of times, and decide whether there is any. A full layer can jam, since a step's products need their whole size in it, which can give a false lack of growth. Growth can be very sensitive to those sizes: making one residue 7% smaller cut one cycle's a hundredfold, and giving fragments that differ only in H their own sizes, in place of one, moved some onsets by over 200 K, in several functionals alike. Growth counts as the film's where it's near its composition, the precursor doesn't go on depositing with its residues, and no one foreign solid stays favoured, with over one atom a nm² of its foreign elements on the face, through all the doses (in unlimited growth, the precursor's) of the last cycle, or of most of the last ones where they swing. One usually is after some dose, so a real film may be impure. Growth doesn't count as self-limited where a longer dose of the precursor, or of a co-reactant with Al or Zn, was found to raise the deposit steeply, to several layers. All four functionals put every checked deposition from a halide, a carbonyl or RuO4 too far uphill, by about half of its enthalpy's mean size, so a lack of growth, or etching, may be false even where they agree. This model missed our pass mark against published processes (70% of each outcome right, and temperatures within 50 K, better than guessing their median and 75% in order). So did an earlier version, whose cases guided its changes. It ran at its own doses, on flat faces, and is fitted to no case, but wasn't built blind to any. Growth counted, self-limited or not, at any temperature that the paper tried, unless one foreign solid stayed favoured. The figures are rev-vdW-DF2's. Its new cases are too few for a pass. Of 6 processes that grew the metal, it grew it in 3, but all of those are just old cases with one more dose. In 6 that grew an oxide or a nitride, it grew no metal, but nothing else either. For 7 precursors, its temperatures of decomposition were a mean 219 K from the published ones (42% of the absolute temperature; +162 K with its sign), or 120 K (23%; +40 K) if their carbon can become graphite, against 85 K for guessing their median. Many of the published ones are only upper bounds, and one is disputed. On the old cases, which are no test of the changes, it grew the metal in 19 of the 24 that did (RPBE in 4, and rev-vdW-DF2 in 2 if every adsorbate crowds every other), and wrongly in 3 of the 11 that didn't. It was off by 78 K (16%; +58 K) in 18 lowest reported temperatures of growth, against 47 K for guessing, and by 267 K (50%; +255 K) in 8 of decomposition, or 126 K (24%; +37 K) with graphite, against 86 K. Temperatures outside 50 to 650 °C count as those ends, and without graphite 9 of the 15 precursors didn't decompose below 650 °C. Most of the processes that grew the metal burn the ligands of Ru, Rh or Ir, and none confirms the model's growth from a chloride, or of a silicide or an aluminide. The model also missed our pass mark on published processes for Co, Cu, Ni, Pt, W and four nitrides, with no silicide or aluminide among them. They were listed beforehand, but the model was then changed after runs on closely related cycles, and a few weren't calculated. In rev-vdW-DF2 it grew the metal in 13 of 15 that did (7 if every adsorbate crowds every other, and 4 in RPBE), though two of those were only a Cu precursor's own decomposition. The count stayed at 13 until more of nitrogen's steps were added, which made it 14, but that came after these results had been seen, so the gain is no test. It grew the metal in just 2 of 12 more that had been set aside as poorer tests. It grew a conducting nitride in 2 of 10 that did, and only from 450 °C. Of 28 that gave an oxide, another nitride or nothing, it wrongly grew the conductor in 11 (4 with that crowding), and nothing in 14. With O₂ or O₃ as the only co-reactant, all 12 processes of Co, Cu, Ni and W really gave oxides, but it gave the metal in 7. It was off by a mean 122 K (23% of the absolute temperature; +89 K with its sign) in 11 lowest reported temperatures of growth, most of all on the nitrides, against 79 K for guessing their median. In 11 temperatures of decomposition, many only bounds and none on Cu or Ni, it was off by 264 K (51%; +264 K), or 135 K (26%; +84 K) with graphite, against 66 K. Those figures count as 650 °C the 2 that didn't grow below that, and the 7 that didn't decompose (1 with graphite)."], "members": [{"member": "Ti(C6H6)2", "note": "No temperature can be given in rev-vdW-DF2, r²SCAN+rVV10, optB88-vdW and RPBE. The precursor's carbon has no sink in the model's main runs, so any that stays shuts the face, and limits the growth by assumption. A lack of deposition by the precursor alone, or a window's upper end, is therefore no sign that it's stable. Only bare C atoms and chains become graphite, so any other fragments can jam the face, and delay that by over 100 K. Near or below the simulated amounts of C*, DFT's layers rebuild the face or react, so their saturation is unsure, and a real face may go on reacting."}, {"member": "Ti(CH3)2Cp2", "note": "No temperature can be given in rev-vdW-DF2, r²SCAN+rVV10, optB88-vdW and RPBE. The precursor's carbon has no sink in the model's main runs, so any that stays shuts the face, and limits the growth by assumption. A lack of deposition by the precursor alone, or a window's upper end, is therefore no sign that it's stable. In the other limit, if its carbon can also become graphite with no barrier, which may be too easy, the precursor alone first goes on depositing at 400 °C in rev-vdW-DF2. Only bare C atoms and chains become graphite, so any other fragments can jam the face, and delay that by over 100 K. Near or below the simulated amounts of C*, DFT's layers rebuild the face or react, so their saturation is unsure, and a real face may go on reacting."}, {"member": "Ti(CH3)Cl3", "note": "With shared crowding, 448 K. Any metal from the precursor by itself grows at this compound face's rates, though it would soon cover the face, so such growth may be false. The precursor's carbon has no sink in the model's main runs, so any that stays shuts the face, and limits the growth by assumption. A lack of deposition by the precursor alone, or a window's upper end, is therefore no sign that it's stable. In the other limit, if its carbon can also become graphite with no barrier, which may be too easy, the precursor alone first goes on depositing at 125 °C in rev-vdW-DF2. Only bare C atoms and chains become graphite, so any other fragments can jam the face, and delay that by over 100 K. TiCl3 leaves as fast as its vapour pressure in the model allows at 200 to 225 °C in r²SCAN+rVV10; 225 °C in optB88-vdW. That rate is an upper bound, and the pressure can be several powers of ten off, so any etching, onset or end of growth there is unsure. Near or below the simulated amounts of C*, DFT's layers rebuild the face or react, so their saturation is unsure, and a real face may go on reacting.", "rev-vdW-DF2": 473.0, "r²SCAN+rVV10": 498.0, "RPBE": 423.0}, {"member": "Ti(CH3CH(CH3)O)4", "note": "No temperature can be given in rev-vdW-DF2, r²SCAN+rVV10, optB88-vdW and RPBE. The precursor's carbon has no sink in the model's main runs, so any that stays shuts the face, and limits the growth by assumption. A lack of deposition by the precursor alone, or a window's upper end, is therefore no sign that it's stable. In the other limit, if its carbon can also become graphite with no barrier, which may be too easy, the precursor alone still stops up to 650 °C in rev-vdW-DF2. Other residues, or fragments that don't reach bare C, can still shut the face, so that is no sign of stability either. Near or below the simulated amounts of C* and O*, DFT's layers rebuild the face or react, so their saturation is unsure, and a real face may go on reacting."}, {"member": "Ti(N(CH3)2)2Cl2", "note": "No temperature can be given in RPBE. Any metal from the precursor by itself grows at this compound face's rates, though it would soon cover the face, so such growth may be false. The precursor's carbon has no sink in the model's main runs, so any that stays shuts the face, and limits the growth by assumption. A lack of deposition by the precursor alone, or a window's upper end, is therefore no sign that it's stable. In the other limit, if its carbon can also become graphite with no barrier, which may be too easy, the precursor alone first goes on depositing at 300 °C in rev-vdW-DF2. Only bare C atoms and chains become graphite, so any other fragments can jam the face, and delay that by over 100 K. Near or below the simulated amounts of C*, DFT's layers rebuild the face or react, so their saturation is unsure, and a real face may go on reacting.", "rev-vdW-DF2": 598.0}, {"member": "Ti(N(CH3)2)3Cp", "note": "No temperature can be given in rev-vdW-DF2, r²SCAN+rVV10, optB88-vdW and RPBE. The precursor's carbon has no sink in the model's main runs, so any that stays shuts the face, and limits the growth by assumption. A lack of deposition by the precursor alone, or a window's upper end, is therefore no sign that it's stable. In the other limit, if its carbon can also become graphite with no barrier, which may be too easy, the precursor alone still stops up to 650 °C in rev-vdW-DF2. Other residues, or fragments that don't reach bare C, can still shut the face, so that is no sign of stability either. Near or below the simulated amounts of C*, DFT's layers rebuild the face or react, so their saturation is unsure, and a real face may go on reacting."}, {"member": "Ti(N(CH3)2)4", "note": "No temperature can be given in rev-vdW-DF2, r²SCAN+rVV10, optB88-vdW and RPBE. The precursor's carbon has no sink in the model's main runs, so any that stays shuts the face, and limits the growth by assumption. A lack of deposition by the precursor alone, or a window's upper end, is therefore no sign that it's stable. Only bare C atoms and chains become graphite, so any other fragments can jam the face, and delay that by over 100 K. Near or below the simulated amounts of C*, DFT's layers rebuild the face or react, so their saturation is unsure, and a real face may go on reacting."}, {"member": "TiBr4", "note": "TiBr3 leaves as fast as its vapour pressure in the model allows at 200 °C in r²SCAN+rVV10; 200 to 225 °C in optB88-vdW. That rate is an upper bound, and the pressure can be several powers of ten off, so any etching, onset or end of growth there is unsure."}, {"member": "TiCl4", "note": "TiCl3 leaves as fast as its vapour pressure in the model allows at 175 to 200 °C in rev-vdW-DF2; 200 °C in r²SCAN+rVV10; 225 °C in optB88-vdW. That rate is an upper bound, and the pressure can be several powers of ten off, so any etching, onset or end of growth there is unsure."}, {"member": "TiCpCl3", "note": "No temperature can be given in rev-vdW-DF2, r²SCAN+rVV10, optB88-vdW and RPBE. The precursor's carbon has no sink in the model's main runs, so any that stays shuts the face, and limits the growth by assumption. A lack of deposition by the precursor alone, or a window's upper end, is therefore no sign that it's stable. In the other limit, if its carbon can also become graphite with no barrier, which may be too easy, the precursor alone first goes on depositing at 350 °C in rev-vdW-DF2. Only bare C atoms and chains become graphite, so any other fragments can jam the face, and delay that by over 100 K."}, {"member": "TiF4", "note": "That rate is an upper bound, and the pressure can be several powers of ten off, so any etching, onset or end of growth there is unsure."}, {"member": "TiI4", "note": "TiI3 (which is assumed to be as volatile as TiBr3) leaves as fast as its vapour pressure in the model allows at 200 °C in r²SCAN+rVV10; 200 to 225 °C in optB88-vdW. That rate is an upper bound, and the pressure can be several powers of ten off, so any etching, onset or end of growth there is unsure."}]}, {"quantity": "the lowest temperature at which one dose of the precursor by itself leaves a C atom a nm² in broken ligands, in K", "methods_and_checks": ["Our own mean-field simulations of thermal ALD on one face of the film, every 25 °C from 50 to 650 °C, with rate constants from plane-wave DFT: rev-vdW-DF2's structures and vibrations, and each functional's single points. Doses are 10 Pa of the precursor for 2 s and 100 Pa of each co-reactant for 10 s. optB88-vdW is close kin to rev-vdW-DF2, and RPBE has no dispersion, which can give a molecule a false barrier to landing. The model has only the film's own surface and buries free carbon only where a quantity says so, so it can miss the decomposition that ends a real window. It assumes that by-products never return, so that an uphill cycle can run, that a dose of Si or B limits itself, and that just one layer of a compound film can react in a cycle, and mixes freely. It also assumes that H and a co-reactant's own species don't crowd the precursor's, though in DFT's layers they do. Many windows rest on that, so a note gives rev-vdW-DF2's value with shared crowding where it differs. Each cycle has its own list of steps, whose choice can change a carbon-bearing precursor's growth hundreds of times, and decide whether there is any. A full layer can jam, since a step's products need their whole size in it, which can give a false lack of growth. Growth can be very sensitive to those sizes: making one residue 7% smaller cut one cycle's a hundredfold, and giving fragments that differ only in H their own sizes, in place of one, moved some onsets by over 200 K, in several functionals alike. Growth counts as the film's where it's near its composition, the precursor doesn't go on depositing with its residues, and no one foreign solid stays favoured, with over one atom a nm² of its foreign elements on the face, through all the doses (in unlimited growth, the precursor's) of the last cycle, or of most of the last ones where they swing. One usually is after some dose, so a real film may be impure. Growth doesn't count as self-limited where a longer dose of the precursor, or of a co-reactant with Al or Zn, was found to raise the deposit steeply, to several layers. All four functionals put every checked deposition from a halide, a carbonyl or RuO4 too far uphill, by about half of its enthalpy's mean size, so a lack of growth, or etching, may be false even where they agree. This model missed our pass mark against published processes (70% of each outcome right, and temperatures within 50 K, better than guessing their median and 75% in order). So did an earlier version, whose cases guided its changes. It ran at its own doses, on flat faces, and is fitted to no case, but wasn't built blind to any. Growth counted, self-limited or not, at any temperature that the paper tried, unless one foreign solid stayed favoured. The figures are rev-vdW-DF2's. Its new cases are too few for a pass. Of 6 processes that grew the metal, it grew it in 3, but all of those are just old cases with one more dose. In 6 that grew an oxide or a nitride, it grew no metal, but nothing else either. For 7 precursors, its temperatures of decomposition were a mean 219 K from the published ones (42% of the absolute temperature; +162 K with its sign), or 120 K (23%; +40 K) if their carbon can become graphite, against 85 K for guessing their median. Many of the published ones are only upper bounds, and one is disputed. On the old cases, which are no test of the changes, it grew the metal in 19 of the 24 that did (RPBE in 4, and rev-vdW-DF2 in 2 if every adsorbate crowds every other), and wrongly in 3 of the 11 that didn't. It was off by 78 K (16%; +58 K) in 18 lowest reported temperatures of growth, against 47 K for guessing, and by 267 K (50%; +255 K) in 8 of decomposition, or 126 K (24%; +37 K) with graphite, against 86 K. Temperatures outside 50 to 650 °C count as those ends, and without graphite 9 of the 15 precursors didn't decompose below 650 °C. Most of the processes that grew the metal burn the ligands of Ru, Rh or Ir, and none confirms the model's growth from a chloride, or of a silicide or an aluminide. The model also missed our pass mark on published processes for Co, Cu, Ni, Pt, W and four nitrides, with no silicide or aluminide among them. They were listed beforehand, but the model was then changed after runs on closely related cycles, and a few weren't calculated. In rev-vdW-DF2 it grew the metal in 13 of 15 that did (7 if every adsorbate crowds every other, and 4 in RPBE), though two of those were only a Cu precursor's own decomposition. The count stayed at 13 until more of nitrogen's steps were added, which made it 14, but that came after these results had been seen, so the gain is no test. It grew the metal in just 2 of 12 more that had been set aside as poorer tests. It grew a conducting nitride in 2 of 10 that did, and only from 450 °C. Of 28 that gave an oxide, another nitride or nothing, it wrongly grew the conductor in 11 (4 with that crowding), and nothing in 14. With O₂ or O₃ as the only co-reactant, all 12 processes of Co, Cu, Ni and W really gave oxides, but it gave the metal in 7. It was off by a mean 122 K (23% of the absolute temperature; +89 K with its sign) in 11 lowest reported temperatures of growth, most of all on the nitrides, against 79 K for guessing their median. In 11 temperatures of decomposition, many only bounds and none on Cu or Ni, it was off by 264 K (51%; +264 K), or 135 K (26%; +84 K) with graphite, against 66 K. Those figures count as 650 °C the 2 that didn't grow below that, and the 7 that didn't decompose (1 with graphite)."], "members": [{"member": "Ti(C6H6)2", "note": "Perhaps lower in rev-vdW-DF2, r²SCAN+rVV10 and optB88-vdW. The precursor's carbon has no sink in the model's main runs, so any that stays shuts the face, and limits the growth by assumption. A lack of deposition by the precursor alone, or a window's upper end, is therefore no sign that it's stable. Only bare C atoms and chains become graphite, so any other fragments can jam the face, and delay that by over 100 K. Near or below the simulated amounts of C*, DFT's layers rebuild the face or react, so their saturation is unsure, and a real face may go on reacting.", "rev-vdW-DF2": 323.0, "r²SCAN+rVV10": 323.0, "optB88-vdW": 323.0}, {"member": "Ti(CH3)2Cp2", "note": "Perhaps lower in rev-vdW-DF2 and r²SCAN+rVV10. The precursor's carbon has no sink in the model's main runs, so any that stays shuts the face, and limits the growth by assumption. A lack of deposition by the precursor alone, or a window's upper end, is therefore no sign that it's stable. In the other limit, if its carbon can also become graphite with no barrier, which may be too easy, the precursor alone first goes on depositing at 400 °C in rev-vdW-DF2. Only bare C atoms and chains become graphite, so any other fragments can jam the face, and delay that by over 100 K. Near or below the simulated amounts of C*, DFT's layers rebuild the face or react, so their saturation is unsure, and a real face may go on reacting.", "rev-vdW-DF2": 323.0, "r²SCAN+rVV10": 323.0, "optB88-vdW": 348.0}, {"member": "Ti(CH3)Cl3", "note": "Any metal from the precursor by itself grows at this compound face's rates, though it would soon cover the face, so such growth may be false. The precursor's carbon has no sink in the model's main runs, so any that stays shuts the face, and limits the growth by assumption. A lack of deposition by the precursor alone, or a window's upper end, is therefore no sign that it's stable. In the other limit, if its carbon can also become graphite with no barrier, which may be too easy, the precursor alone first goes on depositing at 125 °C in rev-vdW-DF2. Only bare C atoms and chains become graphite, so any other fragments can jam the face, and delay that by over 100 K. TiCl3 leaves as fast as its vapour pressure in the model allows at 200 to 225 °C in r²SCAN+rVV10; 225 °C in optB88-vdW. That rate is an upper bound, and the pressure can be several powers of ten off, so any etching, onset or end of growth there is unsure. Near or below the simulated amounts of C*, DFT's layers rebuild the face or react, so their saturation is unsure, and a real face may go on reacting.", "rev-vdW-DF2": 398.0, "r²SCAN+rVV10": 398.0, "optB88-vdW": 423.0}, {"member": "Ti(CH3CH(CH3)O)4", "note": "Perhaps lower in rev-vdW-DF2 and optB88-vdW. The precursor's carbon has no sink in the model's main runs, so any that stays shuts the face, and limits the growth by assumption. A lack of deposition by the precursor alone, or a window's upper end, is therefore no sign that it's stable. In the other limit, if its carbon can also become graphite with no barrier, which may be too easy, the precursor alone still stops up to 650 °C in rev-vdW-DF2. Other residues, or fragments that don't reach bare C, can still shut the face, so that is no sign of stability either. Near or below the simulated amounts of C* and O*, DFT's layers rebuild the face or react, so their saturation is unsure, and a real face may go on reacting.", "rev-vdW-DF2": 323.0, "r²SCAN+rVV10": 348.0, "optB88-vdW": 323.0}, {"member": "Ti(N(CH3)2)2Cl2", "note": "Perhaps lower in rev-vdW-DF2, r²SCAN+rVV10 and optB88-vdW. With shared crowding, 398 K. Any metal from the precursor by itself grows at this compound face's rates, though it would soon cover the face, so such growth may be false. The precursor's carbon has no sink in the model's main runs, so any that stays shuts the face, and limits the growth by assumption. A lack of deposition by the precursor alone, or a window's upper end, is therefore no sign that it's stable. In the other limit, if its carbon can also become graphite with no barrier, which may be too easy, the precursor alone first goes on depositing at 300 °C in rev-vdW-DF2. Only bare C atoms and chains become graphite, so any other fragments can jam the face, and delay that by over 100 K. Near or below the simulated amounts of C*, DFT's layers rebuild the face or react, so their saturation is unsure, and a real face may go on reacting.", "rev-vdW-DF2": 323.0, "r²SCAN+rVV10": 323.0, "optB88-vdW": 323.0}, {"member": "Ti(N(CH3)2)3Cp", "note": "The precursor's carbon has no sink in the model's main runs, so any that stays shuts the face, and limits the growth by assumption. A lack of deposition by the precursor alone, or a window's upper end, is therefore no sign that it's stable. In the other limit, if its carbon can also become graphite with no barrier, which may be too easy, the precursor alone still stops up to 650 °C in rev-vdW-DF2. Other residues, or fragments that don't reach bare C, can still shut the face, so that is no sign of stability either. Near or below the simulated amounts of C*, DFT's layers rebuild the face or react, so their saturation is unsure, and a real face may go on reacting.", "rev-vdW-DF2": 398.0, "r²SCAN+rVV10": 423.0, "optB88-vdW": 423.0}, {"member": "Ti(N(CH3)2)4", "note": "The precursor's carbon has no sink in the model's main runs, so any that stays shuts the face, and limits the growth by assumption. A lack of deposition by the precursor alone, or a window's upper end, is therefore no sign that it's stable. Only bare C atoms and chains become graphite, so any other fragments can jam the face, and delay that by over 100 K. Near or below the simulated amounts of C*, DFT's layers rebuild the face or react, so their saturation is unsure, and a real face may go on reacting.", "rev-vdW-DF2": 373.0, "r²SCAN+rVV10": 398.0, "optB88-vdW": 373.0}, {"member": "TiCpCl3", "note": "The precursor's carbon has no sink in the model's main runs, so any that stays shuts the face, and limits the growth by assumption. A lack of deposition by the precursor alone, or a window's upper end, is therefore no sign that it's stable. In the other limit, if its carbon can also become graphite with no barrier, which may be too easy, the precursor alone first goes on depositing at 350 °C in rev-vdW-DF2. Only bare C atoms and chains become graphite, so any other fragments can jam the face, and delay that by over 100 K.", "rev-vdW-DF2": 498.0, "r²SCAN+rVV10": 573.0, "optB88-vdW": 548.0}], "agreement": {"margin": 25.0, "all methods": {"on_each_member's_sign": {"agree": 8, "disagree": 0}, "on_each_pair's_order": {"agree": 18, "disagree": 0, "too_close_to_tell": 10}}, "r²SCAN+rVV10 against rev-vdW-DF2": {"on_each_member's_sign": {"agree": 8, "disagree": 0}, "on_each_pair's_order": {"agree": 19, "disagree": 0, "too_close_to_tell": 9}, "mean_difference": 18.8, "mean_absolute_difference_as_percent_of_the_mean_size": 5.1, "mean_absolute_difference_in_changes_between_members_as_percent_of_their_mean_size": 40.0}, "optB88-vdW against rev-vdW-DF2": {"on_each_member's_sign": {"agree": 8, "disagree": 0}, "on_each_pair's_order": {"agree": 18, "disagree": 0, "too_close_to_tell": 10}, "mean_difference": 15.6, "mean_absolute_difference_as_percent_of_the_mean_size": 4.2, "mean_absolute_difference_in_changes_between_members_as_percent_of_their_mean_size": 30.7}}}, {"quantity": "the lowest temperature at which the precursor by itself goes on depositing if its carbon can also become graphite with no barrier, in K", "methods_and_checks": ["Our own mean-field simulations of thermal ALD on one face of the film, every 25 °C from 50 to 650 °C, with rate constants from plane-wave DFT: rev-vdW-DF2's structures and vibrations, and each functional's single points. Doses are 10 Pa of the precursor for 2 s and 100 Pa of each co-reactant for 10 s. optB88-vdW is close kin to rev-vdW-DF2, and RPBE has no dispersion, which can give a molecule a false barrier to landing. The model has only the film's own surface and buries free carbon only where a quantity says so, so it can miss the decomposition that ends a real window. It assumes that by-products never return, so that an uphill cycle can run, that a dose of Si or B limits itself, and that just one layer of a compound film can react in a cycle, and mixes freely. It also assumes that H and a co-reactant's own species don't crowd the precursor's, though in DFT's layers they do. Many windows rest on that, so a note gives rev-vdW-DF2's value with shared crowding where it differs. Each cycle has its own list of steps, whose choice can change a carbon-bearing precursor's growth hundreds of times, and decide whether there is any. A full layer can jam, since a step's products need their whole size in it, which can give a false lack of growth. Growth can be very sensitive to those sizes: making one residue 7% smaller cut one cycle's a hundredfold, and giving fragments that differ only in H their own sizes, in place of one, moved some onsets by over 200 K, in several functionals alike. Growth counts as the film's where it's near its composition, the precursor doesn't go on depositing with its residues, and no one foreign solid stays favoured, with over one atom a nm² of its foreign elements on the face, through all the doses (in unlimited growth, the precursor's) of the last cycle, or of most of the last ones where they swing. One usually is after some dose, so a real film may be impure. Growth doesn't count as self-limited where a longer dose of the precursor, or of a co-reactant with Al or Zn, was found to raise the deposit steeply, to several layers. All four functionals put every checked deposition from a halide, a carbonyl or RuO4 too far uphill, by about half of its enthalpy's mean size, so a lack of growth, or etching, may be false even where they agree. This model missed our pass mark against published processes (70% of each outcome right, and temperatures within 50 K, better than guessing their median and 75% in order). So did an earlier version, whose cases guided its changes. It ran at its own doses, on flat faces, and is fitted to no case, but wasn't built blind to any. Growth counted, self-limited or not, at any temperature that the paper tried, unless one foreign solid stayed favoured. The figures are rev-vdW-DF2's. Its new cases are too few for a pass. Of 6 processes that grew the metal, it grew it in 3, but all of those are just old cases with one more dose. In 6 that grew an oxide or a nitride, it grew no metal, but nothing else either. For 7 precursors, its temperatures of decomposition were a mean 219 K from the published ones (42% of the absolute temperature; +162 K with its sign), or 120 K (23%; +40 K) if their carbon can become graphite, against 85 K for guessing their median. Many of the published ones are only upper bounds, and one is disputed. On the old cases, which are no test of the changes, it grew the metal in 19 of the 24 that did (RPBE in 4, and rev-vdW-DF2 in 2 if every adsorbate crowds every other), and wrongly in 3 of the 11 that didn't. It was off by 78 K (16%; +58 K) in 18 lowest reported temperatures of growth, against 47 K for guessing, and by 267 K (50%; +255 K) in 8 of decomposition, or 126 K (24%; +37 K) with graphite, against 86 K. Temperatures outside 50 to 650 °C count as those ends, and without graphite 9 of the 15 precursors didn't decompose below 650 °C. Most of the processes that grew the metal burn the ligands of Ru, Rh or Ir, and none confirms the model's growth from a chloride, or of a silicide or an aluminide. The model also missed our pass mark on published processes for Co, Cu, Ni, Pt, W and four nitrides, with no silicide or aluminide among them. They were listed beforehand, but the model was then changed after runs on closely related cycles, and a few weren't calculated. In rev-vdW-DF2 it grew the metal in 13 of 15 that did (7 if every adsorbate crowds every other, and 4 in RPBE), though two of those were only a Cu precursor's own decomposition. The count stayed at 13 until more of nitrogen's steps were added, which made it 14, but that came after these results had been seen, so the gain is no test. It grew the metal in just 2 of 12 more that had been set aside as poorer tests. It grew a conducting nitride in 2 of 10 that did, and only from 450 °C. Of 28 that gave an oxide, another nitride or nothing, it wrongly grew the conductor in 11 (4 with that crowding), and nothing in 14. With O₂ or O₃ as the only co-reactant, all 12 processes of Co, Cu, Ni and W really gave oxides, but it gave the metal in 7. It was off by a mean 122 K (23% of the absolute temperature; +89 K with its sign) in 11 lowest reported temperatures of growth, most of all on the nitrides, against 79 K for guessing their median. In 11 temperatures of decomposition, many only bounds and none on Cu or Ni, it was off by 264 K (51%; +264 K), or 135 K (26%; +84 K) with graphite, against 66 K. Those figures count as 650 °C the 2 that didn't grow below that, and the 7 that didn't decompose (1 with graphite)."], "members": [{"member": "Ti(C6H6)2", "note": "No temperature can be given in RPBE. The precursor's carbon has no sink in the model's main runs, so any that stays shuts the face, and limits the growth by assumption. A lack of deposition by the precursor alone, or a window's upper end, is therefore no sign that it's stable. Only bare C atoms and chains become graphite, so any other fragments can jam the face, and delay that by over 100 K. Near or below the simulated amounts of C*, DFT's layers rebuild the face or react, so their saturation is unsure, and a real face may go on reacting."}, {"member": "Ti(CH3)2Cp2", "note": "No temperature can be given in RPBE. The precursor's carbon has no sink in the model's main runs, so any that stays shuts the face, and limits the growth by assumption. A lack of deposition by the precursor alone, or a window's upper end, is therefore no sign that it's stable. In the other limit, if its carbon can also become graphite with no barrier, which may be too easy, the precursor alone first goes on depositing at 400 °C in rev-vdW-DF2. Only bare C atoms and chains become graphite, so any other fragments can jam the face, and delay that by over 100 K. Near or below the simulated amounts of C*, DFT's layers rebuild the face or react, so their saturation is unsure, and a real face may go on reacting.", "rev-vdW-DF2": 673.0}, {"member": "Ti(CH3)Cl3", "note": "Any metal from the precursor by itself grows at this compound face's rates, though it would soon cover the face, so such growth may be false. The precursor's carbon has no sink in the model's main runs, so any that stays shuts the face, and limits the growth by assumption. A lack of deposition by the precursor alone, or a window's upper end, is therefore no sign that it's stable. In the other limit, if its carbon can also become graphite with no barrier, which may be too easy, the precursor alone first goes on depositing at 125 °C in rev-vdW-DF2. Only bare C atoms and chains become graphite, so any other fragments can jam the face, and delay that by over 100 K. TiCl3 leaves as fast as its vapour pressure in the model allows at 200 to 225 °C in r²SCAN+rVV10; 225 °C in optB88-vdW. That rate is an upper bound, and the pressure can be several powers of ten off, so any etching, onset or end of growth there is unsure. Near or below the simulated amounts of C*, DFT's layers rebuild the face or react, so their saturation is unsure, and a real face may go on reacting.", "rev-vdW-DF2": 398.0, "optB88-vdW": 398.0, "RPBE": 423.0}, {"member": "Ti(CH3CH(CH3)O)4", "note": "No temperature can be given in rev-vdW-DF2, r²SCAN+rVV10, optB88-vdW and RPBE. The precursor's carbon has no sink in the model's main runs, so any that stays shuts the face, and limits the growth by assumption. A lack of deposition by the precursor alone, or a window's upper end, is therefore no sign that it's stable. In the other limit, if its carbon can also become graphite with no barrier, which may be too easy, the precursor alone still stops up to 650 °C in rev-vdW-DF2. Other residues, or fragments that don't reach bare C, can still shut the face, so that is no sign of stability either. Near or below the simulated amounts of C* and O*, DFT's layers rebuild the face or react, so their saturation is unsure, and a real face may go on reacting."}, {"member": "Ti(N(CH3)2)2Cl2", "note": "No temperature can be given in RPBE. Any metal from the precursor by itself grows at this compound face's rates, though it would soon cover the face, so such growth may be false. The precursor's carbon has no sink in the model's main runs, so any that stays shuts the face, and limits the growth by assumption. A lack of deposition by the precursor alone, or a window's upper end, is therefore no sign that it's stable. In the other limit, if its carbon can also become graphite with no barrier, which may be too easy, the precursor alone first goes on depositing at 300 °C in rev-vdW-DF2. Only bare C atoms and chains become graphite, so any other fragments can jam the face, and delay that by over 100 K. Near or below the simulated amounts of C*, DFT's layers rebuild the face or react, so their saturation is unsure, and a real face may go on reacting.", "rev-vdW-DF2": 573.0, "optB88-vdW": 573.0}, {"member": "Ti(N(CH3)2)3Cp", "note": "No temperature can be given in rev-vdW-DF2, r²SCAN+rVV10, optB88-vdW and RPBE. The precursor's carbon has no sink in the model's main runs, so any that stays shuts the face, and limits the growth by assumption. A lack of deposition by the precursor alone, or a window's upper end, is therefore no sign that it's stable. In the other limit, if its carbon can also become graphite with no barrier, which may be too easy, the precursor alone still stops up to 650 °C in rev-vdW-DF2. Other residues, or fragments that don't reach bare C, can still shut the face, so that is no sign of stability either. Near or below the simulated amounts of C*, DFT's layers rebuild the face or react, so their saturation is unsure, and a real face may go on reacting."}, {"member": "Ti(N(CH3)2)4", "note": "No temperature can be given in r²SCAN+rVV10 and RPBE. With shared crowding, none. The precursor's carbon has no sink in the model's main runs, so any that stays shuts the face, and limits the growth by assumption. A lack of deposition by the precursor alone, or a window's upper end, is therefore no sign that it's stable. Only bare C atoms and chains become graphite, so any other fragments can jam the face, and delay that by over 100 K. Near or below the simulated amounts of C*, DFT's layers rebuild the face or react, so their saturation is unsure, and a real face may go on reacting."}, {"member": "TiCpCl3", "note": "No temperature can be given in RPBE. The precursor's carbon has no sink in the model's main runs, so any that stays shuts the face, and limits the growth by assumption. A lack of deposition by the precursor alone, or a window's upper end, is therefore no sign that it's stable. In the other limit, if its carbon can also become graphite with no barrier, which may be too easy, the precursor alone first goes on depositing at 350 °C in rev-vdW-DF2. Only bare C atoms and chains become graphite, so any other fragments can jam the face, and delay that by over 100 K."}]}, {"quantity": "the width of the film's window of self-limited growth up to 400 °C, in K (25 for each temperature in it)", "methods_and_checks": ["Our own mean-field simulations of thermal ALD on one face of the film, every 25 °C from 50 to 650 °C, with rate constants from plane-wave DFT: rev-vdW-DF2's structures and vibrations, and each functional's single points. Doses are 10 Pa of the precursor for 2 s and 100 Pa of each co-reactant for 10 s. optB88-vdW is close kin to rev-vdW-DF2, and RPBE has no dispersion, which can give a molecule a false barrier to landing. The model has only the film's own surface and buries free carbon only where a quantity says so, so it can miss the decomposition that ends a real window. It assumes that by-products never return, so that an uphill cycle can run, that a dose of Si or B limits itself, and that just one layer of a compound film can react in a cycle, and mixes freely. It also assumes that H and a co-reactant's own species don't crowd the precursor's, though in DFT's layers they do. Many windows rest on that, so a note gives rev-vdW-DF2's value with shared crowding where it differs. Each cycle has its own list of steps, whose choice can change a carbon-bearing precursor's growth hundreds of times, and decide whether there is any. A full layer can jam, since a step's products need their whole size in it, which can give a false lack of growth. Growth can be very sensitive to those sizes: making one residue 7% smaller cut one cycle's a hundredfold, and giving fragments that differ only in H their own sizes, in place of one, moved some onsets by over 200 K, in several functionals alike. Growth counts as the film's where it's near its composition, the precursor doesn't go on depositing with its residues, and no one foreign solid stays favoured, with over one atom a nm² of its foreign elements on the face, through all the doses (in unlimited growth, the precursor's) of the last cycle, or of most of the last ones where they swing. One usually is after some dose, so a real film may be impure. Growth doesn't count as self-limited where a longer dose of the precursor, or of a co-reactant with Al or Zn, was found to raise the deposit steeply, to several layers. All four functionals put every checked deposition from a halide, a carbonyl or RuO4 too far uphill, by about half of its enthalpy's mean size, so a lack of growth, or etching, may be false even where they agree. This model missed our pass mark against published processes (70% of each outcome right, and temperatures within 50 K, better than guessing their median and 75% in order). So did an earlier version, whose cases guided its changes. It ran at its own doses, on flat faces, and is fitted to no case, but wasn't built blind to any. Growth counted, self-limited or not, at any temperature that the paper tried, unless one foreign solid stayed favoured. The figures are rev-vdW-DF2's. Its new cases are too few for a pass. Of 6 processes that grew the metal, it grew it in 3, but all of those are just old cases with one more dose. In 6 that grew an oxide or a nitride, it grew no metal, but nothing else either. For 7 precursors, its temperatures of decomposition were a mean 219 K from the published ones (42% of the absolute temperature; +162 K with its sign), or 120 K (23%; +40 K) if their carbon can become graphite, against 85 K for guessing their median. Many of the published ones are only upper bounds, and one is disputed. On the old cases, which are no test of the changes, it grew the metal in 19 of the 24 that did (RPBE in 4, and rev-vdW-DF2 in 2 if every adsorbate crowds every other), and wrongly in 3 of the 11 that didn't. It was off by 78 K (16%; +58 K) in 18 lowest reported temperatures of growth, against 47 K for guessing, and by 267 K (50%; +255 K) in 8 of decomposition, or 126 K (24%; +37 K) with graphite, against 86 K. Temperatures outside 50 to 650 °C count as those ends, and without graphite 9 of the 15 precursors didn't decompose below 650 °C. Most of the processes that grew the metal burn the ligands of Ru, Rh or Ir, and none confirms the model's growth from a chloride, or of a silicide or an aluminide. The model also missed our pass mark on published processes for Co, Cu, Ni, Pt, W and four nitrides, with no silicide or aluminide among them. They were listed beforehand, but the model was then changed after runs on closely related cycles, and a few weren't calculated. In rev-vdW-DF2 it grew the metal in 13 of 15 that did (7 if every adsorbate crowds every other, and 4 in RPBE), though two of those were only a Cu precursor's own decomposition. The count stayed at 13 until more of nitrogen's steps were added, which made it 14, but that came after these results had been seen, so the gain is no test. It grew the metal in just 2 of 12 more that had been set aside as poorer tests. It grew a conducting nitride in 2 of 10 that did, and only from 450 °C. Of 28 that gave an oxide, another nitride or nothing, it wrongly grew the conductor in 11 (4 with that crowding), and nothing in 14. With O₂ or O₃ as the only co-reactant, all 12 processes of Co, Cu, Ni and W really gave oxides, but it gave the metal in 7. It was off by a mean 122 K (23% of the absolute temperature; +89 K with its sign) in 11 lowest reported temperatures of growth, most of all on the nitrides, against 79 K for guessing their median. In 11 temperatures of decomposition, many only bounds and none on Cu or Ni, it was off by 264 K (51%; +264 K), or 135 K (26%; +84 K) with graphite, against 66 K. Those figures count as 650 °C the 2 that didn't grow below that, and the 7 that didn't decompose (1 with graphite)."], "members": [{"member": "Ti(C6H6)2", "note": "The precursor's carbon has no sink in the model's main runs, so any that stays shuts the face, and limits the growth by assumption. A lack of deposition by the precursor alone, or a window's upper end, is therefore no sign that it's stable. Only bare C atoms and chains become graphite, so any other fragments can jam the face, and delay that by over 100 K. Near or below the simulated amounts of C*, DFT's layers rebuild the face or react, so their saturation is unsure, and a real face may go on reacting.", "rev-vdW-DF2": 0.0, "r²SCAN+rVV10": 0.0, "optB88-vdW": 0.0, "RPBE": 0.0}, {"member": "Ti(CH3)2Cp2", "note": "The precursor's carbon has no sink in the model's main runs, so any that stays shuts the face, and limits the growth by assumption. A lack of deposition by the precursor alone, or a window's upper end, is therefore no sign that it's stable. In the other limit, if its carbon can also become graphite with no barrier, which may be too easy, the precursor alone first goes on depositing at 400 °C in rev-vdW-DF2. Only bare C atoms and chains become graphite, so any other fragments can jam the face, and delay that by over 100 K. Near or below the simulated amounts of C*, DFT's layers rebuild the face or react, so their saturation is unsure, and a real face may go on reacting.", "rev-vdW-DF2": 0.0, "r²SCAN+rVV10": 0.0, "optB88-vdW": 0.0, "RPBE": 0.0}, {"member": "Ti(CH3)Cl3", "note": "Any metal from the precursor by itself grows at this compound face's rates, though it would soon cover the face, so such growth may be false. The precursor's carbon has no sink in the model's main runs, so any that stays shuts the face, and limits the growth by assumption. A lack of deposition by the precursor alone, or a window's upper end, is therefore no sign that it's stable. In the other limit, if its carbon can also become graphite with no barrier, which may be too easy, the precursor alone first goes on depositing at 125 °C in rev-vdW-DF2. Only bare C atoms and chains become graphite, so any other fragments can jam the face, and delay that by over 100 K. TiCl3 leaves as fast as its vapour pressure in the model allows at 200 to 225 °C in r²SCAN+rVV10; 225 °C in optB88-vdW. That rate is an upper bound, and the pressure can be several powers of ten off, so any etching, onset or end of growth there is unsure. Near or below the simulated amounts of C*, DFT's layers rebuild the face or react, so their saturation is unsure, and a real face may go on reacting.", "rev-vdW-DF2": 0.0, "r²SCAN+rVV10": 0.0, "optB88-vdW": 0.0, "RPBE": 0.0}, {"member": "Ti(CH3CH(CH3)O)4", "note": "The precursor's carbon has no sink in the model's main runs, so any that stays shuts the face, and limits the growth by assumption. A lack of deposition by the precursor alone, or a window's upper end, is therefore no sign that it's stable. In the other limit, if its carbon can also become graphite with no barrier, which may be too easy, the precursor alone still stops up to 650 °C in rev-vdW-DF2. Other residues, or fragments that don't reach bare C, can still shut the face, so that is no sign of stability either. Near or below the simulated amounts of C* and O*, DFT's layers rebuild the face or react, so their saturation is unsure, and a real face may go on reacting.", "rev-vdW-DF2": 0.0, "r²SCAN+rVV10": 0.0, "optB88-vdW": 0.0, "RPBE": 0.0}, {"member": "Ti(N(CH3)2)2Cl2", "note": "Any metal from the precursor by itself grows at this compound face's rates, though it would soon cover the face, so such growth may be false. The precursor's carbon has no sink in the model's main runs, so any that stays shuts the face, and limits the growth by assumption. A lack of deposition by the precursor alone, or a window's upper end, is therefore no sign that it's stable. In the other limit, if its carbon can also become graphite with no barrier, which may be too easy, the precursor alone first goes on depositing at 300 °C in rev-vdW-DF2. Only bare C atoms and chains become graphite, so any other fragments can jam the face, and delay that by over 100 K. Near or below the simulated amounts of C*, DFT's layers rebuild the face or react, so their saturation is unsure, and a real face may go on reacting.", "rev-vdW-DF2": 0.0, "r²SCAN+rVV10": 0.0, "optB88-vdW": 0.0, "RPBE": 0.0}, {"member": "Ti(N(CH3)2)3Cp", "note": "The precursor's carbon has no sink in the model's main runs, so any that stays shuts the face, and limits the growth by assumption. A lack of deposition by the precursor alone, or a window's upper end, is therefore no sign that it's stable. In the other limit, if its carbon can also become graphite with no barrier, which may be too easy, the precursor alone still stops up to 650 °C in rev-vdW-DF2. Other residues, or fragments that don't reach bare C, can still shut the face, so that is no sign of stability either. Near or below the simulated amounts of C*, DFT's layers rebuild the face or react, so their saturation is unsure, and a real face may go on reacting.", "rev-vdW-DF2": 0.0, "r²SCAN+rVV10": 0.0, "optB88-vdW": 0.0, "RPBE": 0.0}, {"member": "Ti(N(CH3)2)4", "note": "The precursor's carbon has no sink in the model's main runs, so any that stays shuts the face, and limits the growth by assumption. A lack of deposition by the precursor alone, or a window's upper end, is therefore no sign that it's stable. Only bare C atoms and chains become graphite, so any other fragments can jam the face, and delay that by over 100 K. Near or below the simulated amounts of C*, DFT's layers rebuild the face or react, so their saturation is unsure, and a real face may go on reacting.", "rev-vdW-DF2": 0.0, "r²SCAN+rVV10": 0.0, "optB88-vdW": 0.0, "RPBE": 0.0}, {"member": "TiBr4", "note": "TiBr3 leaves as fast as its vapour pressure in the model allows at 175 °C in rev-vdW-DF2; 200 to 250 °C in r²SCAN+rVV10; 200 to 225 °C in optB88-vdW. That rate is an upper bound, and the pressure can be several powers of ten off, so any etching, onset or end of growth there is unsure. At 125 °C in RPBE the cycles don't settle, but swing, and their mean is given. Such swings need the model's uniform layer, and may not be real. In rev-vdW-DF2 at 325 to 400 °C a dose converts or removes nearly all of the main solid in the one layer within reach, so with a deeper reach it might go on. Near or below the simulated amounts of C*, DFT's layers rebuild the face or react, so their saturation is unsure, and a real face may go on reacting.", "rev-vdW-DF2": 0.0, "r²SCAN+rVV10": 0.0, "optB88-vdW": 0.0, "RPBE": 0.0}, {"member": "TiCl4", "note": "TiCl3 leaves as fast as its vapour pressure in the model allows at 175 to 200 °C in rev-vdW-DF2; 200 to 275 °C in r²SCAN+rVV10; 225 to 250 °C in optB88-vdW. That rate is an upper bound, and the pressure can be several powers of ten off, so any etching, onset or end of growth there is unsure. At 150 °C in r²SCAN+rVV10 the cycles don't settle, but swing, and their mean is given. Such swings need the model's uniform layer, and may not be real. In rev-vdW-DF2 at 325 to 400 °C a dose converts or removes nearly all of the main solid in the one layer within reach, so with a deeper reach it might go on. Near or below the simulated amounts of C*, DFT's layers rebuild the face or react, so their saturation is unsure, and a real face may go on reacting.", "rev-vdW-DF2": 0.0, "r²SCAN+rVV10": 0.0, "optB88-vdW": 0.0, "RPBE": 0.0}, {"member": "TiCpCl3", "note": "The precursor's carbon has no sink in the model's main runs, so any that stays shuts the face, and limits the growth by assumption. A lack of deposition by the precursor alone, or a window's upper end, is therefore no sign that it's stable. In the other limit, if its carbon can also become graphite with no barrier, which may be too easy, the precursor alone first goes on depositing at 350 °C in rev-vdW-DF2. Only bare C atoms and chains become graphite, so any other fragments can jam the face, and delay that by over 100 K.", "rev-vdW-DF2": 0.0, "r²SCAN+rVV10": 0.0, "optB88-vdW": 0.0, "RPBE": 0.0}, {"member": "TiF4", "note": "That rate is an upper bound, and the pressure can be several powers of ten off, so any etching, onset or end of growth there is unsure. Up to 400 °C the film is etched as TiF3 in only some functionals (250 to 400 °C in RPBE), so that may be their error. At 250 °C that gas's vapour pressure is about 1e-7 Pa in rev-vdW-DF2, 1e-10 Pa in r²SCAN+rVV10, 1e-9 Pa in optB88-vdW and 1e1 Pa in RPBE. In rev-vdW-DF2 at 350 to 400 °C a dose converts or removes nearly all of the main solid in the one layer within reach, so with a deeper reach it might go on. Near or below the simulated amounts of C*, DFT's layers rebuild the face or react, so their saturation is unsure, and a real face may go on reacting.", "rev-vdW-DF2": 0.0, "r²SCAN+rVV10": 0.0, "optB88-vdW": 0.0, "RPBE": 0.0}, {"member": "TiI4", "note": "TiI3 (which is assumed to be as volatile as TiBr3) leaves as fast as its vapour pressure in the model allows at 200 to 275 °C in r²SCAN+rVV10; 200 to 225 °C in optB88-vdW. That rate is an upper bound, and the pressure can be several powers of ten off, so any etching, onset or end of growth there is unsure. At 100 to 125 °C in RPBE the cycles don't settle, but swing, and their mean is given. Such swings need the model's uniform layer, and may not be real. In rev-vdW-DF2 at 325 to 400 °C a dose converts or removes nearly all of the main solid in the one layer within reach, so with a deeper reach it might go on. Near or below the simulated amounts of C*, DFT's layers rebuild the face or react, so their saturation is unsure, and a real face may go on reacting.", "rev-vdW-DF2": 0.0, "r²SCAN+rVV10": 0.0, "optB88-vdW": 0.0, "RPBE": 0.0}], "agreement": {"margin": 25.0, "all methods but RPBE": {"on_each_member's_sign": {"agree": 0, "disagree": 0, "too_close_to_tell": 12}, "on_each_pair's_order": {"agree": 0, "disagree": 0, "too_close_to_tell": 66}}, "all methods": {"on_each_member's_sign": {"agree": 0, "disagree": 0, "too_close_to_tell": 12}, "on_each_pair's_order": {"agree": 0, "disagree": 0, "too_close_to_tell": 66}}, "r²SCAN+rVV10 against rev-vdW-DF2": {"on_each_member's_sign": {"agree": 0, "disagree": 0, "too_close_to_tell": 12}, "on_each_pair's_order": {"agree": 0, "disagree": 0, "too_close_to_tell": 66}, "mean_difference": 0.0, "mean_absolute_difference_as_percent_of_the_mean_size": null, "mean_absolute_difference_in_changes_between_members_as_percent_of_their_mean_size": null}, "optB88-vdW against rev-vdW-DF2": {"on_each_member's_sign": {"agree": 0, "disagree": 0, "too_close_to_tell": 12}, "on_each_pair's_order": {"agree": 0, "disagree": 0, "too_close_to_tell": 66}, "mean_difference": 0.0, "mean_absolute_difference_as_percent_of_the_mean_size": null, "mean_absolute_difference_in_changes_between_members_as_percent_of_their_mean_size": null}, "RPBE against rev-vdW-DF2": {"on_each_member's_sign": {"agree": 0, "disagree": 0, "too_close_to_tell": 12}, "on_each_pair's_order": {"agree": 0, "disagree": 0, "too_close_to_tell": 66}, "mean_difference": 0.0, "mean_absolute_difference_as_percent_of_the_mean_size": null, "mean_absolute_difference_in_changes_between_members_as_percent_of_their_mean_size": null}}}]}